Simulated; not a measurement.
{"formula": "Ca4SiBr4", "space_group": "C2/m", "property": "effective masses", "method": {"name": "r²SCAN+rVV10 without spin–orbit coupling or phonons, as the bare bands' conductivity masses, averaged over each edge's carriers at 300 K", "program": "The DFT code and BoltzTraP2 26.3.1", "known_error": "In our tests against HSE06 with spin–orbit coupling, r²SCAN's mean masses were 8% off for the electrons of 12 semiconductors and 13% off for the holes of nine, which were mostly too light."}, "notes": ["A carrier's mass is the harmonic mean over directions.", "The distance to the next band is the least at one k-point, among the states within 0.1 eV of the edge.", "Coordinates of k are in the reciprocal axes of the conventional cell."], "caution": "The crystal's structure or ground state is in some doubt; see the notes after the results.", "structure": {"cell": {"a": 14.185, "b": 4.28, "c": 10.211, "beta": 119.26}, "sites": [["Ca", "4i", 0.1864, 0, 0.2833], ["Ca", "4i", 0.4153, 0, 0.0988], ["Si", "2a", 0, 0, 0], ["Br", "4i", 0.1972, 0, 0.7969], ["Br", "4i", 0.3856, 0, 0.5834]], "relaxed_in": "r²SCAN+rVV10", "starting_structure": "a guess, made by putting other elements into another crystal's structure, and relaxing or resizing it with learned potentials"}, "values": {"electron_mass_mₑ": 0.51, "electron_masses_by_direction_mₑ": {"along b": 0.35, "at 14° from a": 0.56, "at 14° from the normal to the ab plane": 0.83}, "electron_density_of_states_mass_mₑ": 0.82, "effective_density_of_conduction_states_at_300_K_per_cm3": 1.9e+19, "conduction_bottom_at": "zone-boundary point k = (1, 0, 0)", "distance_to_the_next_conduction_band_eV": 0.71, "hole_mass_mₑ": 0.78, "hole_masses_by_direction_mₑ": {"along b": 0.27, "at 10° from the normal to the bc plane": 8.5, "at 10° from c": 13}, "hole_density_of_states_mass_mₑ": 2.0, "effective_density_of_valence_states_at_300_K_per_cm3": 7.3e+19, "valence_top_at": "Γ", "distance_to_the_next_valence_band_eV": 0.94}, "ground_state": {"method": "r²SCAN+rVV10", "program": "dft", "energy_above_hull_meV_per_atom": 0, "magnetic_order": "none"}, "notes_on_the_results": {"notes": ["The remaining notes are on the crystal's structure and ground state.", "At its size, the gap in r²SCAN+rVV10 is typically 20 to 40% too narrow, by our tests, and can be under half the real one."]}, "run_times": {"this_property": ["r²SCAN+rVV10 single point with band energies, 6 runs (9 atoms, 108 k-points): from 9 s (bands at 58 k-points) to 34 s (bands at 320 k-points) on 16 vCPUs (Intel Xeon), summing to 1.7 min.", "BoltzTraP2, band interpolation and Boltzmann transport (9 atoms, 3 bands, 633 irreducible k-points): 23 s on 4 vCPUs (AMD EPYC).", "Together these used 29 vCPU-minutes."]}}